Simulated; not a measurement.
{"property": "local vibrational modes of a defect", "host": "diamond", "formula": "C", "defect": "B on a site of C paired with Be on a site of C", "symbol": "B_C–Be_C", "charge": "0", "space_group_of_the_host": "Fd-3m", "series": ["Local modes of B on a site of C paired with another defect, in diamond", "Local modes of B_C–Be_C in diamond, by charge", "Local modes of B_C–Be_C(0) across hosts"], "method": "Every value is calculated by DFT, and not measured, in the plane-wave PAW program VASP 6.6.1, and is in the meta-GGA r²SCAN unless it's under another method's name. The cell has 96 sites, on the lattice of r²SCAN in our DFT code, with one mean-value k-point, a cutoff of 500 eV and the PAW files B_GW, Be and C_GW_new. Each run began with a rough one in PBEsol. The form and spin that it starts from were the lowest at this charge in HSE06, in a search of many sites, shapes and spins in our DFT code, on an earlier build, in which this charge is stable for some Fermi levels. That leaves out states whose carrier spreads into the host's bands. Such a search misses a lower form in about 4% of cases. r²SCAN relaxed that start, and moved each light atom (B#2 and Be#1) by ±0.02 Å along three axes. The other force constants began as the perfect supercell's in r²SCAN, with guessed springs for new bonds. Those that a local mode needs were then calculated, by further moves along it, until at least 95% of it lay along calculated moves. That analysis is by our own code. To compare methods, the screened hybrid HSE06 and the GGAs PBEsol and RPBE were each set to relax the defect in that cell, and to move one light atom there along its stiffest axis. All keep that one lattice. Each method's own would change its values. There is no dispersion term, spin–orbit coupling, temperature or zero-point expansion of the lattice.", "lab_check": "For modes of heavier atoms, r²SCAN passed a check against 45 measured lines in semiconductors, with none in an oxide. It found no mode for one. Its harmonic values of the rest were 2.0% off on average and 9% at worst, and its changes between defects in one host were 8% off, with the right sign in 269 of the 270 that were over 3%. HSE06 was about 2% off, and PBEsol and RPBE 3 to 4% too low. Over both H and heavier atoms, 45 isotope shifts were 4.6% off. Most of the measured lines were read in abstracts, reviews and tables, and no mode in a gap of the host's bands was among them.", "known_error": "In 95 defects in oxides, nitrides and other crystals with wide gaps, a cell of about twice this size changed local modes by 0.5% on average and 2.6% at most, but for one that relaxed otherwise. A 2×2×2 k-mesh changed those of about 120 defects by 0.2% on average and 3% at most. Harder PAW files at 950 eV changed 115 defects' modes by 0.5% on average and 7% at most. Moving every atom changed three defects' by at most 0.2%. A mode near a band's edge can count as local in one cell and not in another, and one can be missed if it's weakly localised, above all in a gap, or if it lies mostly on a displaced neighbour. Under 1,000 cm⁻¹ HSE06's values, which come from its forces, are now and then rough. ", "definitions": "A local mode here lies outside the perfect crystal's phonon bands (over 1% above their top, or in a gap and 2.5% clear of them), and has at least 30% of its kinetic energy on the light atoms and their neighbours. The defect's other atoms may have modes of their own, which are given apart, and only where they were calculated and lie over 2% above the bands. The point group is that of the atoms within about 3 Å of the defect, to 0.05 Å. Modes that it makes degenerate are given as one, at their mean, since the cell's shape and its k-points can split them, and can lower the point group too. Wavenumbers are harmonic unless they're called anharmonic, and are for each element's commonest isotope. Whether a mode shows in infrared absorption or Raman scattering isn't calculated. A light atom's force constants and own wavenumbers are with every other atom held, along its three principal axes, and aren't lines of a spectrum. Its quartiles are those of the wavenumbers among which its kinetic energy along that axis is shared once all atoms move. Inside the host's bands these are rough, since they rest mostly on the perfect crystal's force constants, and are no sharp lines. A small v is a vacancy.", "notes": ["r²SCAN on a shifted 2×2×2 k-mesh has no values, as its electrons didn't keep one state with a gap."], "structure_in_r²SCAN": {"shape": "One Be lies on a 4-fold site of C, with 3 C at 1.58 to 1.66 Å and 1 B at 1.99 Å. One B lies on a 4-fold site of C, with 3 C at 1.53 Å and 1 Be at 1.99 Å. Those two atoms are 1.99 Å apart.", "point_group": "within 0.15 Å of C3v", "atoms_Å": {"Be#1": "0.000 0.000 0.000", "B#2": "1.167 -1.134 -1.151", "C#3": "1.935 -0.063 -1.918", "C#4": "1.937 -1.904 -0.079", "C#5": "0.096 -1.909 -1.923", "C#6": "-0.776 -1.105 0.825", "C#7": "-0.774 0.854 -1.118", "C#8": "1.149 0.864 0.833"}, "largest_force_left_eV/Å": 0.005}, "electrons_in_r²SCAN": {"net_spin_μB": 1, "moments_in_the_atoms'_spheres_μB": {"Be#1": 0.12, "C#7": 0.09, "C#8": 0.18}, "least_gap_within_one_spin_at_the_k_point_eV": 0.63, "energies_of_other_net_spins_above_it_unrelaxed_eV": {"3 μB": 2.31}}, "top_of_the_host's_phonon_bands_in_r²SCAN": "1349 cm⁻¹, from the force constants of a perfect cell of 216 sites.", "local_modes": "In r²SCAN none was found about B#2 and Be#1, whose motion is shared among the host's own modes, or only weakly localised.", "light_atoms_in_r²SCAN": [{"atom": "B#2", "neighbours_Å": {"C#3": 1.526, "C#4": 1.528, "C#5": 1.531, "Be#1": 1.993}, "principal_axes": [{"axis": "0.78 0.62 0.14", "force_constant_eV/Å²": 43.8, "own_wavenumber_cm⁻¹": 1040, "quartiles_cm⁻¹": [690, 1080, 1320]}, {"axis": "-0.27 0.53 -0.81", "force_constant_eV/Å²": 43.1, "own_wavenumber_cm⁻¹": 1032, "quartiles_cm⁻¹": [700, 1030, 1330]}, {"axis": "0.57 -0.59 -0.58", "force_constant_eV/Å²": 17.8, "own_wavenumber_cm⁻¹": 663, "quartiles_cm⁻¹": [350, 680, 790]}]}, {"atom": "Be#1", "neighbours_Å": {"C#6": 1.582, "C#7": 1.606, "C#8": 1.661, "B#2": 1.993}, "principal_axes": [{"axis": "-0.47 -0.79 0.40", "force_constant_eV/Å²": 30.8, "own_wavenumber_cm⁻¹": 964, "quartiles_cm⁻¹": [630, 960, 1210]}, {"axis": "0.71 -0.07 0.70", "force_constant_eV/Å²": 22.0, "own_wavenumber_cm⁻¹": 815, "quartiles_cm⁻¹": [520, 760, 990]}, {"axis": "0.53 -0.61 -0.59", "force_constant_eV/Å²": 9.13, "own_wavenumber_cm⁻¹": 525, "quartiles_cm⁻¹": [350, 350, 680]}]}], "own_wavenumber_of_B#2_along_its_stiffest_axis": {"by_method_cm⁻¹": {"r²SCAN": 1040, "HSE06": 1052, "PBEsol": 1017, "RPBE": 1026}, "methods'_range_as_%_of_their_mean": 3.4}, "bonds_by_method_Å": {"mean from B#2 to C#3, C#4 and C#5": {"r²SCAN": 1.528, "HSE06": 1.529, "PBEsol": 1.534, "RPBE": 1.532}, "mean from Be#1 to C#6 and C#7": {"r²SCAN": 1.594, "HSE06": 1.597, "PBEsol": 1.603, "RPBE": 1.599}}, "host_crystal": {"primitive_cell_Å": ["0.0000 1.7799 -1.7799", "-1.7799 -1.7799 0.0000", "0.0000 1.7799 1.7799"], "supercell_matrices": {"96 sites": [[2, 4, 4], [0, 4, 1], [-2, 0, 3]]}}, "run_times": ["r²SCAN relaxation, force constants and local modes, in VASP, in the small cell (96 atoms): 5,794 s on 16 vCPUs (Intel Xeon).", "HSE06 relaxation and displacements, in VASP, in the small cell (96 atoms): 1,381 s on 32 vCPUs (AMD EPYC).", "PBEsol relaxation and displacements, in VASP, in the small cell (96 atoms): 266 s on 16 vCPUs (AMD EPYC).", "RPBE relaxation and displacements, in VASP, in the small cell (96 atoms): 235 s on 16 vCPUs (AMD EPYC).", "r²SCAN relaxation and displacements, in VASP, in the small cell, on a 2×2×2 k-mesh (96 atoms): 2,219 s on 16 vCPUs (AMD EPYC).", "r²SCAN single point at another spin, in VASP, in the small cell (96 atoms): 114 s on 16 vCPUs (AMD EPYC)."]}